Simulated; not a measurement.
{"formula": "AcTeCl", "space_group": "Pnma", "property": "band gap", "method": {"name": "HSE06, without phonons or spin–orbit coupling, but for the values that name the coupling", "program": "dft", "known_error": "In our tests on 150 semiconductors to which it gave 1 to 4 eV, HSE06 missed the measured gap by 0.3 eV on average, and was up to about 1 eV too narrow in ionic ones."}, "notes": ["The change that spin–orbit coupling makes to the gap is from HSE06 made self-consistent with it.", "In our tests on 16 gaps under 4 eV, HSE06 with the coupling was 0.2 eV narrower than measured on average, and it can be 1 eV narrower in an ionic crystal."], "structure": {"cell": {"a": 8.169, "b": 4.676, "c": 9.643}, "sites": [["Ac", "4c", 0.2399, 0.25, 0.1294], ["Te", "4c", 0.4614, 0.25, 0.8285], ["Cl", "4c", 0.366, 0.25, 0.4401]], "relaxed_in": "r²SCAN+rVV10", "starting_structure": "a guess, made by putting other elements into another crystal's structure, and relaxing or resizing it with learned potentials"}, "values": {"band_gap_eV": 1.94, "gap_type": "direct", "valence_top_at": "Γ", "conduction_bottom_at": "Γ", "least_direct_gap_eV": 1.94, "band_gap_with_spin_orbit_eV": 1.7, "least_direct_gap_with_spin_orbit_eV": 1.7}, "ground_state": {"method": "r²SCAN+rVV10", "program": "dft", "energy_above_hull_meV_per_atom": 0, "band_gap_eV": 1.6, "band_gap_with_spin_orbit_eV": 1.39, "magnetic_order": "none"}, "run_times": {"this_property": ["HSE06 single point with band energies (12 atoms, 45 k-points, bands at 3 k-points): 53 s on 32 vCPUs (Intel Xeon).", "HSE06 single point (12 atoms, 12 k-points): 18 s on 16 vCPUs (Intel Xeon).", "HSE06+SOC single point (12 atoms, 12 k-points): 11 min on 32 vCPUs (Intel Xeon).", "Together these used 6.2 vCPU-hours."]}}